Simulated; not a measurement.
{"series": "Ir clusters on Ta(110)", "what_changes": "the number of atoms", "about": "These values are gathered from the members' own records, and the series may have further members that aren't given here. A pair of members is compared in the methods that have both. The methods disagree on it if two put it in opposite orders, each by more than any stated margin, and it's otherwise too close to tell if one is within that margin. Signs are counted likewise. A percentage is null where the mean size is within the margin. Agreement between methods doesn't show that they're right.", "quantities": [{"quantity": "heaped less flat, for the whole cluster (positive if flat is lower), in eV", "methods_and_checks": ["Slab DFT in our DFT code, on the lowest flat and heaped clusters that a search with learned potentials and DFT found. Each semilocal method relaxed those, and any hybrid's or VASP's values are single points. A positive binding is a gain. One that breaks or much stretches a bond of the slab counts as reacted, and is used only where no other was found, or where most clusters react. A cluster is heaped if an atom sits on top of others, or stands over 1.2 Å above one and clearly further from the slab, so an upright one counts. Any other is called flat, and can be tilted, puckered or even three-dimensional. Either may be a saddle. This method missed our own marks against measurements. In r²SCAN+rVV10, dimers' binding on metals had a median error of 47% (0.09 eV; always guessing the measured median gives 34%), too strong in 6 of 14, with the right sign in 10 of 11 changes over 0.1 eV. Lone atoms' binding, nearly all on metals, had a median error of 26% (0.53 eV; always guessing the measured median gives 15%), too strong in 21 of 26, with the right sign in 48 of 62 changes over 0.1 eV. Whether the flat cluster of six is the lower gave the observed wetting in 50 of 59 pairs, and wrongly said 'wets' in 9 and 'does not wet' in 0, while guessing that metals alone are wetted gets 50. No nitride, silica or passivated face was among these. The search can miss a form's lowest cluster, and the slab, its mesh or a sheet's cell can be too small. A search of twice the effort from another seed, on 25 random pairs whose surface mostly stays intact, ended over 0.1 eV lower for 8 of 129 structures and as much higher for 1 (by at most 1.2 eV, or 11% of that one's binding against free atoms). It found 6 forms that the first hadn't, and missed 3. With a denser mesh (and a metal one layer thicker) or a wider sheet, the binding per atom of 12 clusters of four against free atoms moved by at most 0.09 eV (2%). Heaped less flat moved by at most 0.11 eV (10% of its mean size), but for one case whose new search missed the lowest heap, by 2.0 eV."], "members": [{"member": "2 atoms", "r²SCAN+rVV10": 5.19, "PBEsol": 5.36}, {"member": "3 atoms", "r²SCAN+rVV10": 3.95, "RPBE": 3.55, "PBEsol": 3.78}, {"member": "6 atoms", "r²SCAN+rVV10": 3.19, "RPBE": 3.06, "PBEsol": 2.99}], "agreement": {"margin": 0.05, "all methods": {"on_each_member's_sign": {"agree": 3, "disagree": 0}, "on_each_pair's_order": {"agree": 3, "disagree": 0}}, "PBEsol against r²SCAN+rVV10": {"on_each_member's_sign": {"agree": 3, "disagree": 0}, "on_each_pair's_order": {"agree": 3, "disagree": 0}, "mean_difference": -0.0667, "mean_absolute_difference_as_percent_of_the_mean_size": 4.4, "mean_absolute_difference_in_changes_between_members_as_percent_of_their_mean_size": 18.5}, "RPBE against r²SCAN+rVV10": {"on_each_member's_sign": {"agree": 2, "disagree": 0}, "on_each_pair's_order": {"agree": 1, "disagree": 0}, "mean_difference": -0.265, "mean_absolute_difference_as_percent_of_the_mean_size": 7.4, "mean_absolute_difference_in_changes_between_members_as_percent_of_their_mean_size": 35.5}}}, {"quantity": "binding of the last atom, against a lone adatom, in eV", "methods_and_checks": ["Slab DFT in our DFT code, on the lowest flat and heaped clusters that a search with learned potentials and DFT found. Each semilocal method relaxed those, and any hybrid's or VASP's values are single points. A positive binding is a gain. One that breaks or much stretches a bond of the slab counts as reacted, and is used only where no other was found, or where most clusters react. A cluster is heaped if an atom sits on top of others, or stands over 1.2 Å above one and clearly further from the slab, so an upright one counts. Any other is called flat, and can be tilted, puckered or even three-dimensional. Either may be a saddle. This method missed our own marks against measurements. In r²SCAN+rVV10, dimers' binding on metals had a median error of 47% (0.09 eV; always guessing the measured median gives 34%), too strong in 6 of 14, with the right sign in 10 of 11 changes over 0.1 eV. Lone atoms' binding, nearly all on metals, had a median error of 26% (0.53 eV; always guessing the measured median gives 15%), too strong in 21 of 26, with the right sign in 48 of 62 changes over 0.1 eV. Whether the flat cluster of six is the lower gave the observed wetting in 50 of 59 pairs, and wrongly said 'wets' in 9 and 'does not wet' in 0, while guessing that metals alone are wetted gets 50. No nitride, silica or passivated face was among these. The search can miss a form's lowest cluster, and the slab, its mesh or a sheet's cell can be too small. A search of twice the effort from another seed, on 25 random pairs whose surface mostly stays intact, ended over 0.1 eV lower for 8 of 129 structures and as much higher for 1 (by at most 1.2 eV, or 11% of that one's binding against free atoms). It found 6 forms that the first hadn't, and missed 3. With a denser mesh (and a metal one layer thicker) or a wider sheet, the binding per atom of 12 clusters of four against free atoms moved by at most 0.09 eV (2%). Heaped less flat moved by at most 0.11 eV (10% of its mean size), but for one case whose new search missed the lowest heap, by 2.0 eV."], "members": [{"member": "2 atoms", "r²SCAN+rVV10": -0.36, "PBEsol": -0.28}, {"member": "3 atoms", "r²SCAN+rVV10": -0.12, "PBEsol": 0.0}, {"member": "4 atoms", "r²SCAN+rVV10": -0.06, "RPBE": -0.12, "PBEsol": 0.04}, {"member": "5 atoms", "r²SCAN+rVV10": -0.12, "RPBE": -0.16, "PBEsol": -0.03}, {"member": "6 atoms", "r²SCAN+rVV10": -0.08, "RPBE": -0.14, "PBEsol": 0.0}], "agreement": {"margin": 0.05, "all methods": {"on_each_member's_sign": {"agree": 1, "disagree": 0, "too_close_to_tell": 4}, "on_each_pair's_order": {"agree": 4, "disagree": 0, "too_close_to_tell": 6}}, "PBEsol against r²SCAN+rVV10": {"on_each_member's_sign": {"agree": 1, "disagree": 0, "too_close_to_tell": 4}, "on_each_pair's_order": {"agree": 5, "disagree": 0, "too_close_to_tell": 5}, "mean_difference": 0.094, "mean_absolute_difference_as_percent_of_the_mean_size": 63.5, "mean_absolute_difference_in_changes_between_members_as_percent_of_their_mean_size": 15.6}, "RPBE against r²SCAN+rVV10": {"on_each_member's_sign": {"agree": 3, "disagree": 0}, "on_each_pair's_order": {"agree": 0, "disagree": 0, "too_close_to_tell": 3}, "mean_difference": -0.0533, "mean_absolute_difference_as_percent_of_the_mean_size": 61.5, "mean_absolute_difference_in_changes_between_members_as_percent_of_their_mean_size": null}}}, {"quantity": "energy per atom over the bulk metal, in eV", "methods_and_checks": ["Slab DFT in our DFT code, on the lowest flat and heaped clusters that a search with learned potentials and DFT found. Each semilocal method relaxed those, and any hybrid's or VASP's values are single points. A positive binding is a gain. One that breaks or much stretches a bond of the slab counts as reacted, and is used only where no other was found, or where most clusters react. A cluster is heaped if an atom sits on top of others, or stands over 1.2 Å above one and clearly further from the slab, so an upright one counts. Any other is called flat, and can be tilted, puckered or even three-dimensional. Either may be a saddle. This method missed our own marks against measurements. In r²SCAN+rVV10, dimers' binding on metals had a median error of 47% (0.09 eV; always guessing the measured median gives 34%), too strong in 6 of 14, with the right sign in 10 of 11 changes over 0.1 eV. Lone atoms' binding, nearly all on metals, had a median error of 26% (0.53 eV; always guessing the measured median gives 15%), too strong in 21 of 26, with the right sign in 48 of 62 changes over 0.1 eV. Whether the flat cluster of six is the lower gave the observed wetting in 50 of 59 pairs, and wrongly said 'wets' in 9 and 'does not wet' in 0, while guessing that metals alone are wetted gets 50. No nitride, silica or passivated face was among these. The search can miss a form's lowest cluster, and the slab, its mesh or a sheet's cell can be too small. A search of twice the effort from another seed, on 25 random pairs whose surface mostly stays intact, ended over 0.1 eV lower for 8 of 129 structures and as much higher for 1 (by at most 1.2 eV, or 11% of that one's binding against free atoms). It found 6 forms that the first hadn't, and missed 3. With a denser mesh (and a metal one layer thicker) or a wider sheet, the binding per atom of 12 clusters of four against free atoms moved by at most 0.09 eV (2%). Heaped less flat moved by at most 0.11 eV (10% of its mean size), but for one case whose new search missed the lowest heap, by 2.0 eV."], "members": [{"member": "2 atoms", "r²SCAN+rVV10": -0.67, "PBEsol": -0.43}, {"member": "3 atoms", "r²SCAN+rVV10": -0.69, "RPBE": -0.89, "PBEsol": -0.48}, {"member": "4 atoms", "r²SCAN+rVV10": -0.72, "RPBE": -0.91, "PBEsol": -0.51}, {"member": "5 atoms", "r²SCAN+rVV10": -0.72, "RPBE": -0.91, "PBEsol": -0.52}, {"member": "6 atoms", "r²SCAN+rVV10": -0.73, "RPBE": -0.92, "PBEsol": -0.53}], "agreement": {"margin": 0.04, "all methods": {"on_each_member's_sign": {"agree": 5, "disagree": 0}, "on_each_pair's_order": {"agree": 3, "disagree": 0, "too_close_to_tell": 7}}, "PBEsol against r²SCAN+rVV10": {"on_each_member's_sign": {"agree": 5, "disagree": 0}, "on_each_pair's_order": {"agree": 3, "disagree": 0, "too_close_to_tell": 7}, "mean_difference": 0.212, "mean_absolute_difference_as_percent_of_the_mean_size": 30.0, "mean_absolute_difference_in_changes_between_members_as_percent_of_their_mean_size": null}, "RPBE against r²SCAN+rVV10": {"on_each_member's_sign": {"agree": 4, "disagree": 0}, "on_each_pair's_order": {"agree": 0, "disagree": 0, "too_close_to_tell": 6}, "mean_difference": -0.193, "mean_absolute_difference_as_percent_of_the_mean_size": 26.9, "mean_absolute_difference_in_changes_between_members_as_percent_of_their_mean_size": null}}}]}